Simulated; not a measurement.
{"formula": "Y5TiAs6", "space_group": "C2/m", "property": "plasma frequency and Fermi velocity", "method": {"name": "r²SCAN", "program": "The DFT code and BoltzTraP2 26.3.1", "known_error": "In our tests on 28 metals, its plasma frequencies missed the measured ones by 13% in the median and were mostly too high, most of all in the magnets Fe and FeSn, at 1.7 and 2.6 times the measured."}, "notes": ["BoltzTraP2 interpolated the bands from 595 irreducible k-points. The sums over the Fermi surface are at 300 K, without spin–orbit coupling. The plasma frequency is Drude's, unscreened. All electrons are taken to have one mean free path λ, which isn't calculated. Correlations that make electrons heavier are left out."], "structure": {"cell": {"a": 6.999, "b": 12.112, "c": 6.998, "beta": 109.58}, "sites": [["Y", "2a", 0, 0, 0], ["Y", "4g", 0, 0.3296, 0], ["Y", "4h", 0, 0.1655, 0.5], ["Ti", "2d", 0, 0.5, 0.5], ["As", "4i", 0.2638, 0, 0.7421], ["As", "8j", 0.2382, 0.3411, 0.739]], "relaxed_in": "r²SCAN", "starting_structure": "a guess, made by putting other elements into a known structure and scaling its cell"}, "values": {"plasma_frequency_eV": 2.7, "rms_fermi_velocity_1e5_m_per_s": 5.14, "resistivity_times_mean_free_path_1e-16_ohm_m2": 35.5, "lowest_plasma_frequency_eV": 2.55, "highest_plasma_frequency_eV": 2.89, "resistivity_times_mean_free_path_along_best_axis_1e-16_ohm_m2": 31.6, "resistivity_times_mean_free_path_along_worst_axis_1e-16_ohm_m2": 39.1}, "ground_state": {"method": "r²SCAN", "program": "dft", "energy_above_hull_meV_per_atom": 65, "magnetic_order": "none"}, "notes_on_the_results": {"notes": ["The plasma frequency is 2.89 eV at 14° from [101], 2.65 at 14° from [10−1] and 2.55 along b, with a root mean square of 2.70. On their own k-mesh, these sums have 0.25 states per eV and atom at the Fermi level.", "The resistivity times λ is 31.6 × 10⁻¹⁶ Ω m² at 12° from the normal to the bc plane, 36.5 at 12° from c and 39.1 along b, with a harmonic mean of 35.5."]}, "run_times": {"this_property": ["r²SCAN single point with band energies, 5 runs (12 atoms, 192 k-points): from 15 s (bands at 84 k-points) to 43 s (bands at 595 k-points) on 16 vCPUs (AMD EPYC), summing to 2.3 min.", "BoltzTraP2, band interpolation and Boltzmann transport, 3 runs (12 atoms, 6 bands): from 3 s (84 irreducible k-points) to 4 s (595 irreducible k-points) on 4 vCPUs (AMD EPYC), summing to 10 s.", "Together these used 38 vCPU-minutes."]}}